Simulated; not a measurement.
{"title": "Ordered monolayers of R–SO₃H (R = butyl) on bare Ru(0001)", "method": "Plane-wave PAW DFT in VASP 6.6.1, at 0 K with no vibrations. rev-vdW-DF2 relaxed the structures, and r²SCAN+rVV10, optB88-vdW and BEEF-vdW are single points on those. The three vdW-DFs use VASP's recommended PAW datasets at 500 eV, and r²SCAN+rVV10 harder ones at 600 eV. The single points have real-space projectors, a dipole correction and on a metal a finer mesh of k-points than the relaxations. Smearing is Gaussian, of 0.15 eV on a metal and otherwise 0.03, and energies are extrapolated to none. At each density, rigid molecules with extended chains were packed from random starts, the learned potential PET-MAD-S with D3 relaxed and varied the best of those, and DFT relaxed the lowest few. The free molecule is the lowest of up to four conformers, with its chain extended.", "known_errors": "This kind of calculation missed our marks against measured monolayers, each of which was compared at its measured density, or else at the one with the lowest energy per molecule. For 33 layers the change of work function was off by 0.5 to 0.6 eV (69 to 87%, by the functional), mostly too negative, which is about as poor as guessing one value. Only 8 of those were measured from a clean face, and there rev-vdW-DF2 was off by 0.4 eV (56%). The tilts of 22 were off by 23° (109%), mostly too large. The thicknesses of 13 were off by 18%, and the densities of 18 by 19%, both mostly too small. The energies are unchecked. A second, harder search of 55 random layers found a packing over 0.1 eV lower for 3 of them, by up to 0.3 eV (16%). It moved their changes of work function, which depend strongly on the packing, by about 0.14 eV (12%) on average, and by up to 1.6 eV. Finer k-points moved 16 layers' energies by at most 0.02 eV (0.3% on average). The layer is a perfect crystal with at most three molecules in its cell, on a flat face. So small a cell can space the heads unevenly, which overstates a layer's crowding. A real layer has disordered chains, domains and pinholes, and may rebuild the face, as thiolates do on Cu, Ag and Au by binding adatoms. The search started from the stated form of the head, with acidic protons free to move, so another form may be lower. No barrier to forming the layer, or to its falling apart, was calculated. The energies leave out the entropy that a gas loses on binding, and any solvent, so they don't by themselves say which density forms. ", "face": {"name": "bare Ru(0001)", "made": "The slab was cut from the bulk crystal, with 4 atomic layers. The lowest 2 are held at the bulk's places. It keeps the lattice constants of r²SCAN+rVV10, and was relaxed again in each layer's own cell."}, "molecule": {"formula": "C₄H₁₀O₃S", "smiles": "OS(=O)(=O)CCCC", "R": "butyl"}, "equation": "R–SO₃H → RSO₃* + ½ H₂", "notation": "* marks what is on the face, and a negative energy is downhill from the clean face and the gas. A tilt is from the face's normal, and the thickness runs from the clean face's highest atom to each molecule's highest, both other than H, and is averaged over the cell's molecules. The change of work function is that of the vacuum level over the face, against that under the slab.", "layers": [{"molecules_per_nm²": 4.54, "area_per_molecule_Å²": 22.0, "molecules_in_the_cell": 2, "k_points": "5×9", "energy_of_the_equation_per_molecule_eV": {"rev-vdW-DF2": -2.07, "r²SCAN+rVV10": -2.43, "optB88-vdW": -2.27, "BEEF-vdW": -1.53}, "energy_per_area_in_rev-vdW-DF2_eV_per_nm²": -9.4, "change_of_work_function_eV": {"rev-vdW-DF2": -3.07, "r²SCAN+rVV10": -3.05, "optB88-vdW": -3.01, "BEEF-vdW": -2.83}, "work_function_of_the_clean_slab_eV": {"rev-vdW-DF2": 5.34, "r²SCAN+rVV10": 5.16, "optB88-vdW": 5.32, "BEEF-vdW": 5.23}, "tilt_of_each_tail_degrees": [44, 38], "thickness_Å": 7.1, "gauche_bonds_within_the_cell's_tails": 0, "each_molecule's_bonds_to_the_face_Å": ["O–Ru 2.18, O–Ru 2.22, O–Ru 2.22", "O–Ru 2.20, O–Ru 2.21, O–Ru 2.23"], "packings_relaxed_with_the_potential": 80, "DFT's_other_packings_above_it_eV_per_molecule": [0.04, 0.17]}, {"molecules_per_nm²": 3.97, "area_per_molecule_Å²": 25.2, "molecules_in_the_cell": 1, "k_points": "8×9", "energy_of_the_equation_per_molecule_eV": {"rev-vdW-DF2": -2.03, "r²SCAN+rVV10": -2.37, "optB88-vdW": -2.23, "BEEF-vdW": -1.58}, "energy_per_area_in_rev-vdW-DF2_eV_per_nm²": -8.1, "change_of_work_function_eV": {"rev-vdW-DF2": -2.93, "r²SCAN+rVV10": -2.93, "optB88-vdW": -2.87, "BEEF-vdW": -2.69}, "work_function_of_the_clean_slab_eV": {"rev-vdW-DF2": 5.35, "r²SCAN+rVV10": 5.17, "optB88-vdW": 5.32, "BEEF-vdW": 5.23}, "tilt_of_each_tail_degrees": [47], "thickness_Å": 6.8, "gauche_bonds_within_the_cell's_tails": 0, "each_molecule's_bonds_to_the_face_Å": ["O–Ru 2.20, O–Ru 2.21, O–Ru 2.25"], "packings_relaxed_with_the_potential": 74, "DFT's_other_packings_above_it_eV_per_molecule": [0.02, 0.06]}, {"molecules_per_nm²": 3.17, "area_per_molecule_Å²": 31.5, "molecules_in_the_cell": 1, "k_points": "6×9", "energy_of_the_equation_per_molecule_eV": {"rev-vdW-DF2": -2.05, "r²SCAN+rVV10": -2.38, "optB88-vdW": -2.24, "BEEF-vdW": -1.54}, "energy_per_area_in_rev-vdW-DF2_eV_per_nm²": -6.5, "change_of_work_function_eV": {"rev-vdW-DF2": -2.39, "r²SCAN+rVV10": -2.4, "optB88-vdW": -2.35, "BEEF-vdW": -2.21}, "work_function_of_the_clean_slab_eV": {"rev-vdW-DF2": 5.38, "r²SCAN+rVV10": 5.17, "optB88-vdW": 5.32, "BEEF-vdW": 5.23}, "tilt_of_each_tail_degrees": [77], "thickness_Å": 5.4, "gauche_bonds_within_the_cell's_tails": 0, "each_molecule's_bonds_to_the_face_Å": ["O–Ru 2.19, O–Ru 2.20, O–Ru 2.25"], "packings_relaxed_with_the_potential": 70, "DFT's_other_packings_above_it_eV_per_molecule": [0.01, 0.07]}], "between_the_densities": {"molecules_per_nm²_with_the_lowest_energy_per_molecule": {"rev-vdW-DF2": 4.54, "r²SCAN+rVV10": 4.54, "optB88-vdW": 4.54, "BEEF-vdW": 3.97}, "one_density_is_within_0.05_eV_of_the_lowest_in_every_method": true, "energy_of_each_added_molecule_eV": {"from 3.17 to 3.97 per nm²": {"rev-vdW-DF2": -2.0, "r²SCAN+rVV10": -2.3, "optB88-vdW": -2.2, "BEEF-vdW": -1.7}, "from 3.97 to 4.54 per nm²": {"rev-vdW-DF2": -2.3, "r²SCAN+rVV10": -2.8, "optB88-vdW": -2.6, "BEEF-vdW": -1.2}}, "note": "An added molecule's energy is a small difference between two layers, which magnifies their errors several times."}, "structure_of_one_layer": {"molecules_per_nm²": 4.54, "cell_Å": [[-9.44, 2.336, 0.0], [0.0, -4.671, 0.0], [0.0, 0.0, 36.0]], "atoms_Å": ["Ru -6.74 -0.78 1.00 held", "Ru -5.39 -1.56 3.13 held", "Ru -6.74 -0.78 5.27", "Ru -5.39 -1.55 7.29", "Ru -8.09 1.56 1.00 held", "Ru -6.74 0.78 3.13 held", "Ru -8.09 1.55 5.28", "Ru -6.71 0.77 7.33", "Ru -4.05 -0.78 1.00 held", "Ru -2.70 -1.56 3.13 held", "Ru -4.04 -0.78 5.27", "Ru -2.71 -1.56 7.33", "Ru -5.39 -3.11 1.00 held", "Ru -4.05 0.78 3.13 held", "Ru -5.39 -3.12 5.27", "Ru -4.07 0.77 7.33", "Ru -1.35 -0.78 1.00 held", "Ru 0.00 -1.56 3.13 held", "Ru -1.35 -0.78 5.29", "Ru 0.00 -1.56 7.34", "Ru -2.70 -3.11 1.00 held", "Ru -1.35 -3.89 3.13 held", "Ru -2.69 -3.12 5.28", "Ru -1.35 -3.90 7.34", "Ru 0.00 -3.11 1.00 held", "Ru -8.09 -1.56 3.13 held", "Ru -0.00 -3.11 5.29", "Ru -8.08 -1.55 7.32", "O -9.28 0.86 9.55", "S -8.04 1.57 9.92", "O -8.02 3.00 9.50", "O -6.79 0.86 9.55", "C -8.04 1.66 11.70", "C -6.80 2.36 12.25", "C -6.97 2.73 13.72", "C -5.75 3.44 14.30", "H -8.13 0.62 12.06", "H -8.96 2.20 11.95", "H -5.92 1.70 12.11", "H -6.60 3.28 11.65", "H -7.19 1.82 14.31", "H -7.86 3.38 13.82", "H -4.88 2.77 14.31", "H -5.93 3.77 15.34", "H -5.48 4.33 13.70", "O -1.52 -3.82 9.57", "S -2.77 -3.12 9.94", "O -4.01 -3.83 9.53", "O -2.78 -1.69 9.54", "C -2.84 -3.10 11.72", "C -1.66 -2.39 12.37", "C -1.90 -2.18 13.87", "C -0.74 -1.50 14.59", "H -2.93 -4.16 12.03", "H -3.79 -2.59 11.95", "H -0.74 -2.98 12.20", "H -1.50 -1.42 11.86", "H -2.11 -3.15 14.35", "H -2.81 -1.57 14.00", "H 0.19 -2.09 14.51", "H -0.96 -1.36 15.66", "H -0.53 -0.50 14.16"]}, "run_times": ["rev-vdW-DF2 relaxation of a molecule in VASP, with the learned potential PET-MAD-S choosing the steps, 3 runs (18 atoms): 219 to 421 s each on 32 vCPUs (AMD EPYC, Intel Xeon).", "single points of a molecule in VASP, in rev-vdW-DF2, optB88-vdW, BEEF-vdW (18 atoms): 311 s on 32 vCPUs (AMD EPYC).", "single points of a molecule in VASP, in r²SCAN+rVV10 (18 atoms): 372 s on 32 vCPUs (AMD EPYC).", "rev-vdW-DF2 relaxation of a molecule in VASP, with the learned potential PET-MAD-S choosing the steps (2 atoms): 160 s on 8 vCPUs (AMD EPYC).", "single points of a molecule in VASP, in rev-vdW-DF2, optB88-vdW, BEEF-vdW (2 atoms): 206 s on 8 vCPUs (AMD EPYC).", "single points of a molecule in VASP, in r²SCAN+rVV10 (2 atoms): 183 s on 8 vCPUs (AMD EPYC).", "search over packings with the learned potential PET-MAD-S and D3 (62 atoms): 281 s on 32 vCPUs (Intel Xeon).", "rev-vdW-DF2 relaxation in VASP, with the learned potential PET-MAD-S choosing the steps, 3 runs (62 atoms): 1,688 to 2,383 s each on 32 vCPUs (AMD EPYC).", "rev-vdW-DF2 relaxation in VASP, with the learned potential PET-MAD-S choosing the steps, 14 runs (16 to 37 atoms): 637 to 2,704 s each on 16 vCPUs (AMD EPYC, Intel Xeon).", "single points in VASP, in rev-vdW-DF2, optB88-vdW, BEEF-vdW, 2 runs (62 atoms): 5,100 to 5,278 s each on 32 vCPUs (AMD EPYC).", "single points in VASP, in rev-vdW-DF2, optB88-vdW, BEEF-vdW, 8 runs (16 to 37 atoms): 2,338 to 7,314 s each on 16 vCPUs (AMD EPYC, Intel Xeon).", "single points in VASP, in r²SCAN+rVV10, 6 runs (16 to 62 atoms): 2,372 to 6,485 s each on 32 vCPUs (AMD EPYC, Intel Xeon).", "single points in VASP, in rev-vdW-DF2, with spin (62 atoms): 1,479 s on 32 vCPUs (AMD EPYC).", "search over packings with the learned potential PET-MAD-S and D3, 2 runs (33 to 37 atoms): 174 to 189 s each on 16 vCPUs (AMD EPYC).", "single points in VASP, in rev-vdW-DF2, with spin, 2 runs (33 to 37 atoms): 951 to 1,464 s each on 16 vCPUs (AMD EPYC)."]}